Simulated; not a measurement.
{"material": "Fm-3m Rb₂S(111) on P-3m1 Nd₂O₂Se(0001)", "family": "junctions of semiconductors and insulators", "design": {"substrate": "Nd2O2Se", "film": "Rb2S", "fit": 1}, "method": "One abrupt interface between two stoichiometric slabs in vacuum, at 0 K, with the film strained to the substrate. Indices are on the axes of each space group's standard setting. Each crystal was relaxed beforehand in r²SCAN+rVV10 in VASP. The learned potential PET-MAD ranked its faces and endings, and with D3 chose the arrangement, and but for magnetic metals and some other magnets set the film's thinning and inner displacements and each slab's far face, which DFT holds as they are. r²SCAN+rVV10 in our DFT code (PAW, 480 eV, dipole correction) relaxed up to 6 Å on each side of the interface, and the same atoms of each slab alone, for up to three pairs of endings. The values are those of the pair with the highest work of separation less the cost of its two cuts, which is the potential's less what the bare slabs gain in DFT. Band edges are those of the unstrained bulk crystals in HSE06, plus any spin–orbit shift from r²SCAN in VASP, lined up by the atoms' potentials in each slab's middle, and followed to the interface along any field there.", "check_against_measurements": {"summary": "The valence offsets were compared with published measurements on 103 pairs, whatever face was measured, and the conduction offsets on 40, many of them derived from measured gaps. They were 0.91 and 0.93 eV off (root mean square). Half of the valence offsets were within 0.38 eV, but 19 missed by over 1 eV, and the worst by 3.9 eV. Sorted afterwards, those with a face that is said to be made neutral by a partly filled plane, or with a warning of a field, did no better than predicting no change, and those with a gap of over 6 eV were about 1.2 eV off. The work and the dipole are unchecked. About a fifth of the library was added after this comparison: most of its magnets, ordered alloys and semimetals, every crystal of over 24 atoms, and those with Pr, Nd or a noble gas.", "properties": {"valence offset": {"bar": "missed, with a mean error in a change of 0.92 eV, against a bar of 0.35 and 1.76 for predicting no change", "least_change_taken_as_resolved": "0.95 eV"}, "conduction offset": {"bar": "missed, with a mean error in a change of 0.70 eV, against a bar of 0.35 and 1.42 for predicting no change", "least_change_taken_as_resolved": "0.95 eV"}}}, "known_limit": "Our DFT code often warns that a k-mesh, which is shifted off Γ, lacks the crystal's symmetry. For 107 bulk crystals with that warning, the HSE06 gaps were within 0.1 eV of VASP's. Its effect on the slabs is untested.", "warnings": ["The 4f electrons of Nd are held in the core, as for a trivalent atom, by pslibrary's PAW files with an added f projector that was set by agreement with VASP.", "In real Nd₂O₂Se, 4f levels can lie inside this gap, which may then be narrower, and neither code has them.", "Nothing tests how far the two crystals would react in time, or whether this interface could be grown. Other faces, endings or oxygen contents can give very different values."], "substrate": {"formula": "Nd2O2Se", "space_group": "P-3m1", "lattice_lengths_A": [3.991, 3.991, 7.023], "face": "(0001)", "cells_in_the_ending": 1, "outer_planes_before_relaxing": "O, Nd at 0.6 Å, Se at 2.6 Å", "on_the_relaxed_bare_face": "each element's outermost atom lies at a depth of 0.0 Å for O, 0.6 Å for Nd and 2.6 Å for Se", "hse06_gap_eV": 2.98, "r2scan_rvv10_gap_without_spin_orbit_coupling_eV": 2.46, "spin_orbit_coupling_included": true, "bare_ionisation_energy_eV": 4.85, "bare_electron_affinity_eV": 1.86}, "film": {"formula": "Rb2S", "space_group": "Fm-3m", "lattice_lengths_A": [7.717, 7.717, 7.717], "face": "(111)", "cells_in_the_ending": 1, "outer_planes_before_relaxing": "Rb, S at 1.1 Å, Rb at 2.2 Å", "on_the_relaxed_bare_face": "each element's outermost atom lies at a depth of 0.0 Å for Rb and 1.2 Å for S", "note": "The lattice lengths are the unstrained crystal's, and the bare levels the strained film's.", "hse06_gap_eV": 2.96, "r2scan_rvv10_gap_without_spin_orbit_coupling_eV": 2.27, "spin_orbit_coupling_included": true, "bare_ionisation_energy_eV": 3.15, "bare_electron_affinity_eV": 0.19}, "fit": "4 cells of Rb₂S(111) on 7 of Nd₂O₂Se(0001), with [01-1] along [5-4-10], in 96.5 Å² and 165 atoms; the film is strained by −3.3% and −3.3% in the plane and +3.4% along its normal", "values": {"valence_offset_eV": 0.27, "conduction_offset_eV": 0.25, "work_of_separation_J_per_m2": 0.26, "shortest_distance_across_A": 2.91, "interface_dipole_eV": -1.42, "alignment": "staggered (type II), with the lower conduction edge in Nd₂O₂Se and the higher valence edge in Rb₂S"}, "standard_errors": {}, "definitions": {"valence_offset_eV": "The film's valence edge less the substrate's.", "conduction_offset_eV": "The film's conduction edge less the substrate's.", "work_of_separation_J_per_m2": "The energy to part the interface into two relaxed slabs, with the film still strained.", "shortest_distance_across_A": "The shortest distance between an atom of the substrate and one of the film.", "interface_dipole_eV": "How far joining raises the film's levels against the substrate's, from where a common vacuum level puts them."}, "search": ["the learned potential PET-MAD, with D3's dispersion, relaxed 32 placings, and has a work of separation of 0.30 J/m² for this one", "Nd₂O₂Se ends, before relaxing and in one cell of its face, in O, Nd at 0.6 Å, Se at 2.6 Å", "Rb₂S ends, before relaxing and in one cell of its face, in Rb, S at 1.1 Å, Rb at 2.2 Å", "the potential has no spin, and was given La in place of Nd"], "other_endings": [], "bonding": "shortest distance across 2.91 Å (S–Nd, the film's atom first); contacts within 1.17 times their covalent radii and 0.7 Å of both atoms' shortest: S–Nd 1.0 per nm² at 2.91 Å, Rb–O 3.1 per nm² at 2.92–2.94 Å, Rb–Nd 6.2 per nm² at 3.59–4.09 Å", "structure": {"cell_A": [[-1.995, 10.368, 0.0], [-7.981, -6.912, 0.0], [0.0, 0.0, 57.6]], "symbols": "O Nd Se Nd O O Nd Se Nd O O Nd Se Nd O O Nd Se Nd O O Nd Se Nd O O Nd Se Nd O O Nd Se Nd O O Nd Se Nd O O Nd Se Nd O O Nd Se Nd O O Nd Se Nd O O Nd Se Nd O O Nd Se Nd O O Nd Se Nd O O Nd Se Nd O O Nd Se Nd O O Nd Se Nd O O Nd Se Nd O O Nd Se Nd O O Nd Se Nd O O Nd Se Nd O Rb S Rb Rb S Rb Rb S Rb Rb S Rb Rb S Rb Rb S Rb Rb S Rb Rb S Rb Rb S Rb Rb S Rb Rb S Rb Rb S Rb Rb S Rb Rb S Rb Rb S Rb Rb S Rb Rb S Rb Rb S Rb Rb S Rb Rb S Rb", "substrate_atoms": 105, "positions_from_the_learned_potential_A": [[-5.99, -1.15, 7.2], [-3.99, -2.3, 7.78], [-5.99, -3.45, 9.88], [-5.99, -1.15, 11.99], [-3.99, -2.3, 12.6], [-5.99, -1.15, 14.36], [-3.99, -2.3, 14.96], [-5.99, -3.46, 16.99], [-5.99, -1.15, 19.01], [-3.99, -2.3, 19.62], [-5.99, -1.15, 21.38], [-3.99, -2.3, 22.02], [-5.98, -3.47, 24.1], [-6.02, -1.2, 26.13], [-3.99, -2.3, 26.83], [-7.98, 2.3, 7.2], [-5.99, 1.15, 7.78], [-7.98, 0.0, 9.88], [-7.98, 2.3, 11.99], [-5.99, 1.15, 12.6], [-7.98, 2.3, 14.36], [-5.99, 1.15, 14.96], [-7.98, 0.0, 16.99], [-7.98, 2.3, 19.01], [-5.99, 1.15, 19.62], [-7.98, 2.3, 21.38], [-6.0, 1.16, 22.04], [-7.99, 0.05, 24.17], [-7.97, 2.31, 26.81], [-5.94, 1.04, 26.91], [-3.99, 2.3, 7.2], [-2.0, 1.15, 7.78], [-3.99, 0.0, 9.88], [-3.99, 2.3, 11.99], [-2.0, 1.15, 12.6], [-3.99, 2.3, 14.36], [-2.0, 1.15, 14.96], [-3.99, 0.0, 16.99], [-3.99, 2.3, 19.01], [-2.0, 1.15, 19.62], [-3.99, 2.3, 21.38], [-1.99, 1.16, 22.04], [-4.01, 0.0, 24.11], [-4.01, 2.29, 26.19], [-1.97, 1.2, 26.81], [-5.99, 5.76, 7.2], [-3.99, 4.61, 7.78], [-5.99, 3.46, 9.88], [-5.99, 5.76, 11.99], [-3.99, 4.61, 12.6], [-5.99, 5.76, 14.36], [-3.99, 4.61, 14.96], [-5.99, 3.46, 16.99], [-5.99, 5.76, 19.01], [-3.99, 4.61, 19.62], [-5.99, 5.76, 21.38], [-4.0, 4.6, 22.04], [-6.02, 3.42, 24.18], [-5.93, 5.76, 26.13], [-3.96, 4.57, 26.81], [-7.98, -4.61, 7.2], [-7.98, 4.61, 7.78], [-0.0, 0.0, 9.88], [-7.98, -4.61, 11.99], [-7.98, 4.61, 12.6], [-7.98, -4.61, 14.36], [-7.98, 4.61, 14.96], [0.0, 0.0, 16.99], [-7.98, -4.61, 19.01], [-7.98, 4.61, 19.62], [-7.98, -4.61, 21.38], [-7.98, 4.6, 22.04], [-9.93, 3.44, 24.17], [-7.95, -4.62, 26.18], [-7.91, 4.7, 26.91], [-2.0, 5.76, 7.2], [-7.98, -2.3, 7.78], [-2.0, 3.46, 9.88], [-2.0, 5.76, 11.99], [-7.98, -2.3, 12.6], [-2.0, 5.76, 14.36], [-7.98, -2.3, 14.96], [-2.0, 3.46, 16.99], [-2.0, 5.76, 19.01], [-7.98, -2.3, 19.62], [-2.0, 5.76, 21.38], [-7.99, -2.29, 22.04], [-2.0, 3.46, 24.13], [-2.0, 5.79, 26.19], [-8.03, -2.31, 26.81], [-2.0, -1.15, 7.2], [-2.0, 8.06, 7.78], [-3.99, 6.92, 9.88], [-2.0, -1.15, 11.99], [-2.0, 8.06, 12.6], [-2.0, -1.15, 14.36], [-2.0, 8.06, 14.96], [-3.99, 6.91, 16.99], [-2.0, -1.15, 19.01], [-2.0, 8.06, 19.62], [-2.0, -1.15, 21.38], [-1.99, 8.07, 22.04], [-3.98, 6.93, 24.1], [-2.03, -1.1, 26.13], [-2.1, 8.08, 26.91], [-1.94, 3.48, 50.4], [-4.93, 2.91, 49.11], [-2.93, 0.6, 47.88], [-4.93, 2.9, 45.69], [-2.93, 0.6, 44.48], [-1.94, 3.48, 43.28], [-2.93, 0.6, 41.08], [-1.93, 3.48, 39.88], [-4.93, 2.9, 38.68], [-1.93, 3.48, 36.48], [-4.93, 2.9, 35.27], [-2.92, 0.62, 34.09], [-5.02, 2.91, 31.75], [-2.95, 0.64, 30.83], [-1.94, 3.47, 29.43], [-6.92, 5.21, 50.4], [-7.93, -5.73, 49.11], [-7.92, 2.33, 47.88], [-7.92, -5.74, 45.69], [-7.92, 2.33, 44.48], [-6.92, 5.21, 43.28], [-7.92, 2.33, 41.08], [-6.92, 5.21, 39.88], [-7.92, -5.74, 38.68], [-6.92, 5.21, 36.48], [-7.92, -5.74, 35.27], [-7.92, 2.32, 34.11], [-7.9, -5.81, 31.77], [-7.94, 2.32, 29.84], [-6.91, 5.41, 29.53], [-2.93, 8.66, 50.4], [-3.94, -2.27, 49.11], [-3.93, 5.79, 47.88], [-3.93, -2.28, 45.69], [-3.93, 5.78, 44.48], [-2.93, 8.66, 43.28], [-3.93, 5.78, 41.08], [-2.93, 8.66, 39.88], [-3.93, -2.28, 38.68], [-2.93, 8.66, 36.48], [-3.93, -2.28, 35.27], [-3.91, 5.76, 34.09], [-3.94, -2.29, 31.97], [-3.91, 5.75, 30.83], [-3.15, 8.57, 29.54], [-5.93, 0.02, 50.4], [-8.92, -0.54, 49.11], [-6.92, -2.85, 47.88], [-8.92, -0.55, 45.69], [-6.92, -2.86, 44.48], [-5.93, 0.02, 43.28], [-6.92, -2.86, 41.08], [-5.93, 0.02, 39.88], [-8.92, -0.55, 38.68], [-5.93, 0.02, 36.48], [-8.92, -0.55, 35.27], [-6.94, -2.86, 34.09], [-8.89, -0.5, 31.76], [-6.97, -2.89, 30.83], [-5.76, -0.11, 29.54]], "relaxed_positions_A": [[-5.99, -1.15, 7.2], [-3.99, -2.3, 7.78], [-5.99, -3.45, 9.88], [-5.99, -1.15, 11.99], [-3.99, -2.3, 12.6], [-5.99, -1.15, 14.36], [-3.99, -2.3, 14.96], [-5.99, -3.46, 16.99], [-5.99, -1.15, 19.01], [-3.99, -2.3, 19.62], [-5.99, -1.15, 21.38], [-3.99, -2.3, 21.97], [-5.98, -3.47, 23.99], [-6.01, -1.19, 25.96], [-3.99, -2.3, 26.63], [-7.98, 2.3, 7.2], [-5.99, 1.15, 7.78], [-7.98, 0.0, 9.88], [-7.98, 2.3, 11.99], [-5.99, 1.15, 12.6], [-7.98, 2.3, 14.36], [-5.99, 1.15, 14.96], [-7.98, 0.0, 16.99], [-7.98, 2.3, 19.01], [-5.99, 1.15, 19.62], [-7.98, 2.3, 21.38], [-5.99, 1.16, 21.99], [-7.99, 0.04, 24.06], [-7.97, 2.31, 26.66], [-5.91, 1.05, 26.72], [-3.99, 2.3, 7.2], [-2.0, 1.15, 7.78], [-3.99, 0.0, 9.88], [-3.99, 2.3, 11.99], [-2.0, 1.15, 12.6], [-3.99, 2.3, 14.36], [-2.0, 1.15, 14.96], [-3.99, 0.0, 16.99], [-3.99, 2.3, 19.01], [-2.0, 1.15, 19.62], [-3.99, 2.3, 21.38], [-1.98, 1.15, 21.99], [-4.0, 0.0, 23.99], [-4.0, 2.29, 26.02], [-1.97, 1.19, 26.63], [-5.99, 5.76, 7.2], [-3.99, 4.61, 7.78], [-5.99, 3.46, 9.88], [-5.99, 5.76, 11.99], [-3.99, 4.61, 12.6], [-5.99, 5.76, 14.36], [-3.99, 4.61, 14.96], [-5.99, 3.46, 16.99], [-5.99, 5.76, 19.01], [-3.99, 4.61, 19.62], [-5.99, 5.76, 21.38], [-4.0, 4.6, 21.99], [-6.01, 3.43, 24.06], [-5.94, 5.76, 25.96], [-3.97, 4.57, 26.63], [-7.98, -4.61, 7.2], [-7.98, 4.61, 7.78], [-0.0, 0.0, 9.88], [-7.98, -4.61, 11.99], [-7.98, 4.61, 12.6], [-7.98, -4.61, 14.36], [-7.98, 4.61, 14.96], [0.0, 0.0, 16.99], [-7.98, -4.61, 19.01], [-7.98, 4.61, 19.62], [-7.98, -4.61, 21.38], [-7.98, 4.6, 21.99], [-9.94, 3.45, 24.06], [-7.95, -4.61, 26.01], [-7.92, 4.72, 26.72], [-2.0, 5.76, 7.2], [-7.98, -2.3, 7.78], [-2.0, 3.46, 9.88], [-2.0, 5.76, 11.99], [-7.98, -2.3, 12.6], [-2.0, 5.76, 14.36], [-7.98, -2.3, 14.96], [-2.0, 3.46, 16.99], [-2.0, 5.76, 19.01], [-7.98, -2.3, 19.62], [-2.0, 5.76, 21.38], [-7.99, -2.29, 21.99], [-1.99, 3.46, 24.01], [-2.0, 5.78, 26.02], [-8.02, -2.3, 26.63], [-2.0, -1.15, 7.2], [-2.0, 8.06, 7.78], [-3.99, 6.92, 9.88], [-2.0, -1.15, 11.99], [-2.0, 8.06, 12.6], [-2.0, -1.15, 14.36], [-2.0, 8.06, 14.96], [-3.99, 6.91, 16.99], [-2.0, -1.15, 19.01], [-2.0, 8.06, 19.62], [-2.0, -1.15, 21.38], [-1.99, 8.07, 21.99], [-3.98, 6.93, 23.99], [-2.01, -1.11, 25.96], [-2.11, 8.06, 26.73], [-1.95, 3.48, 50.37], [-4.94, 2.91, 49.08], [-2.94, 0.6, 47.85], [-4.94, 2.9, 45.66], [-2.94, 0.59, 44.45], [-1.95, 3.48, 43.25], [-2.94, 0.59, 41.05], [-1.94, 3.47, 39.85], [-4.94, 2.9, 38.65], [-1.94, 3.47, 36.45], [-4.94, 2.9, 35.24], [-2.94, 0.62, 34.06], [-5.05, 2.89, 31.7], [-2.94, 0.63, 30.8], [-1.95, 3.47, 29.35], [-6.93, 5.2, 50.37], [-7.94, -5.73, 49.08], [-7.93, 2.33, 47.85], [-7.93, -5.74, 45.66], [-7.93, 2.32, 44.45], [-6.93, 5.2, 43.25], [-7.93, 2.32, 41.05], [-6.93, 5.2, 39.85], [-7.93, -5.74, 38.65], [-6.93, 5.2, 36.45], [-7.93, -5.74, 35.24], [-7.93, 2.32, 34.13], [-7.89, -5.83, 31.7], [-7.95, 2.31, 29.57], [-6.92, 5.44, 29.39], [-2.94, 8.66, 50.37], [-3.95, -2.28, 49.08], [-3.94, 5.78, 47.85], [-3.94, -2.29, 45.66], [-3.94, 5.78, 44.45], [-2.94, 8.66, 43.25], [-3.94, 5.78, 41.05], [-2.94, 8.66, 39.85], [-3.94, -2.28, 38.65], [-2.94, 8.66, 36.45], [-3.94, -2.29, 35.24], [-3.92, 5.76, 34.06], [-3.95, -2.29, 31.94], [-3.92, 5.75, 30.79], [-3.18, 8.55, 29.4], [-5.94, 0.02, 50.37], [-8.93, -0.55, 49.08], [-6.93, -2.86, 47.85], [-8.93, -0.56, 45.66], [-6.93, -2.86, 44.45], [-5.94, 0.02, 43.25], [-6.93, -2.86, 41.05], [-5.94, 0.02, 39.85], [-8.93, -0.56, 38.65], [-5.94, 0.02, 36.45], [-8.93, -0.56, 35.24], [-6.96, -2.87, 34.06], [-8.89, -0.48, 31.69], [-6.97, -2.88, 30.79], [-5.74, -0.12, 29.4]], "largest_force_eV_per_A": 0.036}, "run_times": ["structure search with the learned potential PET-MAD and D3 (165 atoms): 152 s on 16 vCPUs (AMD EPYC).", "r²SCAN+rVV10 potentials and edges of a bulk crystal in our DFT code, 2 runs (3 to 5 atoms): 4 to 5 s each on 16 vCPUs (AMD EPYC).", "HSE06 band edges of a bulk crystal in our DFT code (5 atoms): 28 s on 16 vCPUs (AMD EPYC).", "HSE06 band edges of a bulk crystal in our DFT code (3 atoms): 5 s on 16 vCPUs (AMD EPYC).", "r²SCAN+rVV10 relaxation of a slab in our DFT code, 3 runs (60 to 165 atoms): 89 to 969 s each on 16 vCPUs (Intel Xeon).", "r²SCAN+rVV10 single point of a slab in our DFT code, 3 runs (60 to 165 atoms): 42 to 275 s each on 16 vCPUs (Intel Xeon)."]}